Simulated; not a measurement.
{"series": "Reactions of Ir(acac) in the gas: oxidative addition", "what_changes": "the other molecule", "about": "These values are gathered from the members' own records, and the series may have further members that aren't given here. A pair of members is compared in the methods that have both. The methods disagree on it if two put it in opposite orders, each by more than any stated margin, and it's otherwise too close to tell if one is within that margin. Signs are counted likewise. A percentage is null where the mean size is within the margin. Agreement between methods doesn't show that they're right.", "quantities": [{"quantity": "the reaction's enthalpy at 298 K, in kJ/mol", "methods_and_checks": ["Single points in def2-TZVPD in PySCF, on ωB97X-D3(BJ) structures (or in a few cases ωB97X-V's) that the learned potential OrbMol-v2 proposed, with harmonic thermal terms. Each is one reaction of free molecules in the gas, which was listed by rule, and the pair may react faster in another way. Against measurements on small molecules, ωB97M-V missed three of our five marks. Its reaction enthalpies are off by 7 kJ/mol on average (8%) in 27 cases with no transition metal, which passed, and by 20 (24%) in 14 with one, which missed. Its 16 rates of abstraction are off threefold on average, which passed. Its 12 other rates are off twentyfold, and their changes between like cases by 106%, which missed. The worst are its only two of transition metals: Ti(NMe2)4 with NH3 is ten million times too slow, for no known reason, and Fe(CO)4 with H2, which changes spin, 20,000 times too fast. Its 20 activation energies are off by 7 kJ/mol (42%), which missed. In that order CCSD(T), which lacks that Ti case, is off by 6%, 16%, elevenfold, eightfold and 21%. Four more cases have no calculated rate. Nearly all the rates are of silanes and germanes, and none is of Mo, W, Ru, Rh or Ir, nor of an exchange between centres, a silylation, an addition to an oxo or a transfer of O."], "members": [{"member": "Ir(acac) + CH3CH2I → Ir(C2H5)(acac)I (acac is acetylacetonate, C5H7O2)", "note": "Its own record has doubts.", "ωB97M-V": -348.5, "PW6B95-D3(BJ)": -345.1, "PBE0-D3(BJ)": -355.0, "r²SCAN-D4": -361.9}, {"member": "Ir(acac) + CH3OH → IrH(CH3O)(acac) (acac is acetylacetonate, C5H7O2)", "note": "Its own record has doubts.", "ωB97M-V": -185.0, "PW6B95-D3(BJ)": -179.7, "PBE0-D3(BJ)": -184.1, "r²SCAN-D4": -204.7}, {"member": "Ir(acac) + CH4 → IrH(acac)(CH3) (acac is acetylacetonate, C5H7O2)", "note": "Its own record has doubts.", "ωB97M-V": -141.7, "PW6B95-D3(BJ)": -130.6, "PBE0-D3(BJ)": -142.2, "r²SCAN-D4": -152.4}, {"member": "Ir(acac) + H2 → IrH2(acac) (acac is acetylacetonate, C5H7O2)", "note": "Its own record has doubts.", "ωB97M-V": -193.3, "PW6B95-D3(BJ)": -179.4, "PBE0-D3(BJ)": -194.0, "r²SCAN-D4": -195.7}, {"member": "Ir(acac) + H2O → IrH(acac)(OH) (acac is acetylacetonate, C5H7O2)", "note": "Its own record has doubts.", "ωB97M-V": -177.9, "PW6B95-D3(BJ)": -169.4, "PBE0-D3(BJ)": -174.0, "r²SCAN-D4": -190.7}, {"member": "Ir(acac) + HCl → IrH(acac)Cl (acac is acetylacetonate, C5H7O2)", "note": "Its own record has doubts.", "ωB97M-V": -250.1, "PW6B95-D3(BJ)": -243.7, "PBE0-D3(BJ)": -251.2, "r²SCAN-D4": -259.6}, {"member": "Ir(acac) + HI → IrH(acac)I (acac is acetylacetonate, C5H7O2)", "note": "Its own record has doubts.", "ωB97M-V": -280.5, "PW6B95-D3(BJ)": -278.1, "PBE0-D3(BJ)": -287.3, "r²SCAN-D4": -293.9}, {"member": "Ir(acac) + N2H4 → Ir(acac)(NH2)2 (acac is acetylacetonate, C5H7O2) (Ir(acac)(NH2)2 as a triplet)", "note": "Its own record has doubts.", "ωB97M-V": -393.5, "PW6B95-D3(BJ)": -389.6, "PBE0-D3(BJ)": -400.2, "r²SCAN-D4": -429.7}, {"member": "Ir(acac) + NH3 → IrH(acac)(NH2) (acac is acetylacetonate, C5H7O2)", "note": "Its own record has doubts.", "ωB97M-V": -204.9, "PW6B95-D3(BJ)": -199.3, "PBE0-D3(BJ)": -206.1, "r²SCAN-D4": -218.8}, {"member": "Ir(acac) + SiH2Cl2 → Ir(SiH2Cl)(acac)Cl (acac is acetylacetonate, C5H7O2)", "note": "Its own record has doubts.", "ωB97M-V": -255.8, "PW6B95-D3(BJ)": -254.8, "PBE0-D3(BJ)": -260.6, "r²SCAN-D4": -265.9}], "agreement": {"margin": 4.0, "all methods": {"on_each_member's_sign": {"agree": 10, "disagree": 0}, "on_each_pair's_order": {"agree": 44, "disagree": 1}}, "PW6B95-D3(BJ) against ωB97M-V": {"on_each_member's_sign": {"agree": 10, "disagree": 0}, "on_each_pair's_order": {"agree": 44, "disagree": 0, "too_close_to_tell": 1}, "mean_difference": 6.15, "mean_absolute_difference_as_percent_of_the_mean_size": 2.5, "mean_absolute_difference_in_changes_between_members_as_percent_of_their_mean_size": 5.0}, "PBE0-D3(BJ) against ωB97M-V": {"on_each_member's_sign": {"agree": 10, "disagree": 0}, "on_each_pair's_order": {"agree": 45, "disagree": 0}, "mean_difference": -2.35, "mean_absolute_difference_as_percent_of_the_mean_size": 1.4, "mean_absolute_difference_in_changes_between_members_as_percent_of_their_mean_size": 4.6}, "r²SCAN-D4 against ωB97M-V": {"on_each_member's_sign": {"agree": 10, "disagree": 0}, "on_each_pair's_order": {"agree": 44, "disagree": 1}, "mean_difference": -14.2, "mean_absolute_difference_as_percent_of_the_mean_size": 5.8, "mean_absolute_difference_in_changes_between_members_as_percent_of_their_mean_size": 9.7}}}, {"quantity": "the enthalpy of the fastest path's highest saddle over the free reactants at 298 K, in kJ/mol", "methods_and_checks": ["Single points in def2-TZVPD in PySCF, on ωB97X-D3(BJ) structures (or in a few cases ωB97X-V's) that the learned potential OrbMol-v2 proposed, with harmonic thermal terms. Each is one reaction of free molecules in the gas, which was listed by rule, and the pair may react faster in another way. Against measurements on small molecules, ωB97M-V missed three of our five marks. Its reaction enthalpies are off by 7 kJ/mol on average (8%) in 27 cases with no transition metal, which passed, and by 20 (24%) in 14 with one, which missed. Its 16 rates of abstraction are off threefold on average, which passed. Its 12 other rates are off twentyfold, and their changes between like cases by 106%, which missed. The worst are its only two of transition metals: Ti(NMe2)4 with NH3 is ten million times too slow, for no known reason, and Fe(CO)4 with H2, which changes spin, 20,000 times too fast. Its 20 activation energies are off by 7 kJ/mol (42%), which missed. In that order CCSD(T), which lacks that Ti case, is off by 6%, 16%, elevenfold, eightfold and 21%. Four more cases have no calculated rate. Nearly all the rates are of silanes and germanes, and none is of Mo, W, Ru, Rh or Ir, nor of an exchange between centres, a silylation, an addition to an oxo or a transfer of O."], "members": [{"member": "Ir(acac) + CH3OH → IrH(CH3O)(acac) (acac is acetylacetonate, C5H7O2)", "note": "Its own record has doubts.", "ωB97M-V": -65.3, "PW6B95-D3(BJ)": -64.1, "PBE0-D3(BJ)": -71.4, "r²SCAN-D4": -89.4}, {"member": "Ir(acac) + CH4 → IrH(acac)(CH3) (acac is acetylacetonate, C5H7O2)", "note": "Its own record has doubts.", "ωB97M-V": -79.7, "PW6B95-D3(BJ)": -73.1, "PBE0-D3(BJ)": -85.8, "r²SCAN-D4": -86.3}, {"member": "Ir(acac) + H2O → IrH(acac)(OH) (acac is acetylacetonate, C5H7O2)", "note": "Its own record has doubts.", "ωB97M-V": -58.5, "PW6B95-D3(BJ)": -56.9, "PBE0-D3(BJ)": -64.4, "r²SCAN-D4": -80.0}, {"member": "Ir(acac) + NH3 → IrH(acac)(NH2) (acac is acetylacetonate, C5H7O2)", "note": "Its own record has doubts.", "ωB97M-V": -67.7, "PW6B95-D3(BJ)": -64.8, "PBE0-D3(BJ)": -75.6, "r²SCAN-D4": -84.9}, {"member": "Ir(acac) + SiH2Cl2 → Ir(SiH2Cl)(acac)Cl (acac is acetylacetonate, C5H7O2)", "note": "Its own record has doubts.", "ωB97M-V": -92.7, "PW6B95-D3(BJ)": -92.0, "PBE0-D3(BJ)": -94.8, "r²SCAN-D4": -93.4}], "agreement": {"margin": 4.0, "all methods": {"on_each_member's_sign": {"agree": 5, "disagree": 0}, "on_each_pair's_order": {"agree": 6, "disagree": 1, "too_close_to_tell": 3}}, "PW6B95-D3(BJ) against ωB97M-V": {"on_each_member's_sign": {"agree": 5, "disagree": 0}, "on_each_pair's_order": {"agree": 9, "disagree": 0, "too_close_to_tell": 1}, "mean_difference": 2.6, "mean_absolute_difference_as_percent_of_the_mean_size": 3.6, "mean_absolute_difference_in_changes_between_members_as_percent_of_their_mean_size": 16.3}, "PBE0-D3(BJ) against ωB97M-V": {"on_each_member's_sign": {"agree": 5, "disagree": 0}, "on_each_pair's_order": {"agree": 9, "disagree": 0, "too_close_to_tell": 1}, "mean_difference": -5.62, "mean_absolute_difference_as_percent_of_the_mean_size": 7.7, "mean_absolute_difference_in_changes_between_members_as_percent_of_their_mean_size": 14.3}, "r²SCAN-D4 against ωB97M-V": {"on_each_member's_sign": {"agree": 5, "disagree": 0}, "on_each_pair's_order": {"agree": 6, "disagree": 0, "too_close_to_tell": 4}, "mean_difference": -14.0, "mean_absolute_difference_as_percent_of_the_mean_size": 19.3, "mean_absolute_difference_in_changes_between_members_as_percent_of_their_mean_size": 74.5}}}]}